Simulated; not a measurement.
{"formula": "KScCl4", "space_group": "Pbcn", "property": "phonon spectrum", "method": {"name": "harmonic phonons by finite displacements in r²SCAN+rVV10", "program": "Our DFT code for the forces and phonopy 4.13 for the interpolation, with our own scripts for the force constants and sums", "known_error": "In our tests of r²SCAN, 11 of 136 crystals with a measured structure had an imaginary mode, and in 7 crystals whose lowest mode was at 20i to 73i cm⁻¹, VASP's lay within 9 cm⁻¹ of it."}, "notes": ["The force constants are from frozen waves at 8 distinct wavevectors, on a superlattice that is at least 12 Å across.", "The LO–TO splitting is from Born charges and ε∞ found by perturbation theory in our DFT code with r²SCAN.", "The optical frequencies at Γ are without the shift of the longitudinal modes.", "The zone's boundary is listed only where a wave doubles the cell.", "The dispersion's lines are in the reciprocal axes of the conventional cell, and run from Γ up to the wave that doubles the primitive cell. A point with * is interpolated, which is least sure for the lowest branches, and can make a real mode imaginary. At ζ = 0 the longitudinal modes have their shift for that direction. A mode with * that lies below the lowest calculated one may be the interpolation's own error.", "A negative frequency is an imaginary one.", "Wavevectors q are in the reciprocal axes of the conventional cell.", "The remaining notes are on the crystal's structure and ground state.", "The gap of a halide in r²SCAN+rVV10 is typically 25 to 35% too narrow, by our tests."], "caution": "Some of these results are doubtful; see the notes after them.", "values": {"has_imaginary_modes": true, "most_imaginary_frequency_cm-1": -16, "most_imaginary_at": "Γ", "highest_frequency_cm-1": 387, "optical_frequencies_at_gamma_cm-1": [-16, 18, 20, 39, 41, 53, 55, 60, 65, 66, 72, 72, 72, 72, 76, 80, 80, 82, 94, 94, 96, 105, 107, 109, 112, 113, 120, 125, 134, 135, 135, 142, 147, 148, 153, 153, 157, 159, 161, 168, 173, 177, 182, 182, 188, 202, 204, 209, 209, 211, 212, 216, 216, 263, 264, 268, 268, 276, 280, 290, 293, 324, 326, 326, 341, 349, 352, 355, 380], "highest_longitudinal_frequency_at_gamma_cm-1": 387, "frequencies_at_zone_boundary_cm-1": {"q = (0, 1/2, 0)": [-8, -8, 14, 14, 27, 27, 36, 36, 46, 46, 63, 63, 68, 68, 75, 75, 77, 77, 80, 80, 81, 81, 97, 97, 110, 110, 110, 110, 123, 123, 127, 127, 137, 137, 145, 145, 152, 152, 154, 154, 160, 160, 172, 172, 182, 182, 185, 185, 203, 203, 209, 209, 212, 212, 216, 216, 263, 263, 268, 268, 280, 280, 291, 291, 325, 325, 345, 345, 353, 353, 381, 381], "q = (0, 0, 1/2)": [10, 10, 22, 22, 48, 48, 50, 50, 54, 54, 60, 60, 72, 72, 76, 76, 79, 79, 89, 89, 102, 102, 103, 103, 110, 110, 112, 112, 118, 118, 120, 120, 128, 128, 133, 133, 144, 144, 146, 146, 150, 150, 161, 161, 185, 185, 186, 186, 207, 207, 208, 208, 226, 226, 228, 228, 270, 270, 273, 273, 290, 290, 296, 296, 324, 324, 334, 334, 351, 351, 360, 360], "q = (1/2, 1/2, 0)": [10, 10, 29, 29, 43, 43, 44, 44, 58, 58, 58, 58, 72, 72, 79, 79, 80, 80, 83, 83, 90, 90, 107, 107, 107, 107, 111, 111, 117, 117, 119, 119, 130, 130, 141, 141, 144, 144, 146, 146, 146, 146, 181, 181, 182, 182, 190, 190, 203, 203, 208, 208, 213, 213, 216, 216, 264, 264, 271, 271, 278, 278, 298, 298, 325, 325, 332, 332, 345, 345, 379, 379], "q = (0, 1/2, 1/2)": [16, 16, 16, 16, 49, 49, 49, 49, 60, 60, 60, 60, 69, 69, 69, 69, 89, 89, 89, 89, 102, 102, 102, 102, 110, 110, 110, 110, 117, 117, 117, 117, 134, 134, 134, 134, 142, 142, 142, 142, 157, 157, 157, 157, 185, 185, 185, 185, 208, 208, 208, 208, 227, 227, 227, 227, 271, 271, 271, 271, 293, 293, 293, 293, 328, 328, 328, 328, 356, 356, 356, 356], "q = (1/2, 1/2, 1/2)": [18, 18, 18, 18, 37, 37, 37, 37, 58, 58, 58, 58, 75, 75, 75, 75, 82, 82, 82, 82, 90, 90, 90, 90, 114, 114, 114, 114, 121, 121, 121, 121, 139, 139, 139, 139, 152, 152, 152, 152, 161, 161, 161, 161, 176, 176, 176, 176, 208, 208, 208, 208, 228, 228, 228, 228, 268, 268, 268, 268, 286, 286, 286, 286, 336, 336, 336, 336, 349, 349, 349, 349], "q = (1/2, 0, 1/2)": [19, 19, 19, 19, 38, 38, 38, 38, 56, 56, 56, 56, 75, 75, 75, 75, 80, 80, 80, 80, 93, 93, 93, 93, 112, 112, 112, 112, 124, 124, 124, 124, 137, 137, 137, 137, 152, 152, 152, 152, 162, 162, 162, 162, 176, 176, 176, 176, 208, 208, 208, 208, 228, 228, 228, 228, 268, 268, 268, 268, 286, 286, 286, 286, 336, 336, 336, 336, 348, 348, 348, 348], "q = (1/2, 0, 0)": [26, 26, 27, 27, 34, 34, 46, 46, 57, 57, 58, 58, 68, 68, 78, 78, 81, 81, 85, 85, 97, 97, 99, 99, 105, 105, 115, 115, 118, 118, 122, 122, 127, 127, 134, 134, 142, 142, 146, 146, 154, 154, 178, 178, 185, 185, 190, 190, 203, 203, 208, 208, 213, 213, 216, 216, 264, 264, 272, 272, 277, 277, 296, 296, 322, 322, 338, 338, 344, 344, 378, 378]}, "dispersion_cm-1": {"(ζ, 0, 0)": {"ζ = 0": [-16, 0, 0, 0, 18, 21, 39, 50, 53, 55, 60, 65, 66, 72, 72, 72, 72, 76, 80, 80, 82, 94, 96, 96, 105, 107, 109, 112, 113, 121, 125, 135, 135, 135, 142, 147, 148, 153, 153, 157, 161, 168, 168, 173, 177, 182, 182, 188, 202, 204, 209, 209, 211, 212, 216, 216, 263, 264, 268, 268, 276, 280, 290, 293, 325, 326, 326, 349, 352, 355, 380, 387], "ζ = 1/4*": [8, 21, 26, 26, 27, 30, 39, 49, 57, 59, 60, 60, 64, 65, 73, 75, 78, 79, 81, 81, 89, 96, 96, 99, 103, 109, 110, 113, 113, 120, 126, 133, 133, 134, 137, 138, 146, 147, 148, 152, 153, 158, 175, 178, 183, 183, 185, 188, 202, 203, 209, 209, 211, 213, 216, 216, 263, 264, 270, 270, 276, 279, 293, 295, 324, 324, 328, 346, 349, 362, 365, 385], "ζ = 1/2": [26, 26, 27, 27, 34, 34, 46, 46, 57, 57, 58, 58, 68, 68, 78, 78, 81, 81, 85, 85, 97, 97, 99, 99, 105, 105, 115, 115, 118, 118, 122, 122, 127, 127, 134, 134, 142, 142, 146, 146, 154, 154, 178, 178, 185, 185, 190, 190, 203, 203, 208, 208, 213, 213, 216, 216, 264, 264, 272, 272, 277, 277, 296, 296, 322, 322, 338, 338, 344, 344, 378, 378]}, "(0, ζ, 0)": {"ζ = 0": [-16, 0, 0, 0, 18, 20, 39, 41, 53, 55, 60, 65, 66, 72, 72, 72, 72, 76, 80, 80, 82, 94, 94, 96, 105, 107, 109, 112, 113, 125, 129, 135, 135, 135, 144, 147, 148, 153, 153, 157, 159, 161, 173, 177, 178, 182, 182, 188, 202, 204, 209, 209, 211, 212, 216, 217, 263, 264, 268, 268, 280, 280, 290, 293, 325, 326, 341, 349, 352, 355, 380, 382], "ζ = 1/6*": [-16, 5, 10, 13, 18, 21, 36, 41, 53, 55, 61, 62, 67, 71, 73, 73, 73, 76, 80, 80, 85, 89, 93, 98, 106, 108, 111, 112, 113, 125, 128, 131, 135, 139, 143, 147, 149, 153, 154, 156, 160, 161, 173, 175, 180, 182, 182, 188, 202, 204, 209, 209, 211, 212, 216, 217, 263, 264, 268, 268, 280, 280, 290, 293, 325, 326, 341, 349, 352, 355, 380, 382], "ζ = 1/4*": [-16, 6, 13, 16, 19, 22, 33, 41, 50, 55, 61, 61, 67, 70, 73, 73, 74, 76, 80, 80, 86, 88, 90, 100, 107, 108, 112, 112, 114, 125, 128, 130, 135, 140, 141, 147, 149, 153, 154, 156, 160, 161, 173, 174, 182, 182, 182, 187, 202, 203, 209, 209, 212, 212, 216, 216, 263, 264, 268, 268, 280, 280, 290, 292, 325, 325, 342, 348, 352, 354, 380, 381], "ζ = 1/2": [-8, -8, 14, 14, 27, 27, 36, 36, 46, 46, 63, 63, 68, 68, 75, 75, 77, 77, 80, 80, 81, 81, 97, 97, 110, 110, 110, 110, 123, 123, 127, 127, 137, 137, 145, 145, 152, 152, 154, 154, 160, 160, 172, 172, 182, 182, 185, 185, 203, 203, 209, 209, 212, 212, 216, 216, 263, 263, 268, 268, 280, 280, 291, 291, 325, 325, 345, 345, 353, 353, 381, 381]}, "(0, 0, ζ)": {"ζ = 0": [-16, 0, 0, 0, 19, 20, 39, 41, 55, 60, 60, 65, 66, 72, 72, 72, 72, 76, 80, 80, 82, 94, 94, 96, 105, 107, 109, 112, 115, 121, 125, 135, 135, 135, 142, 148, 153, 153, 157, 159, 160, 161, 168, 173, 177, 182, 182, 188, 202, 204, 209, 211, 212, 213, 216, 216, 263, 264, 268, 276, 280, 290, 293, 325, 326, 326, 337, 341, 352, 354, 355, 380], "ζ = 1/4*": [11, 14, 16, 20, 38, 43, 47, 50, 53, 56, 56, 60, 66, 71, 72, 73, 75, 82, 85, 91, 91, 94, 95, 98, 99, 107, 113, 114, 116, 118, 128, 129, 134, 137, 138, 139, 143, 144, 147, 152, 157, 158, 168, 171, 175, 179, 187, 191, 203, 205, 209, 209, 217, 219, 225, 225, 265, 266, 274, 279, 281, 289, 293, 319, 322, 324, 333, 339, 348, 356, 358, 369], "ζ = 1/2": [10, 10, 22, 22, 48, 48, 50, 50, 54, 54, 60, 60, 72, 72, 76, 76, 79, 79, 89, 89, 102, 102, 103, 103, 110, 110, 112, 112, 118, 118, 120, 120, 128, 128, 133, 133, 144, 144, 146, 146, 150, 150, 161, 161, 185, 185, 186, 186, 207, 207, 208, 208, 226, 226, 228, 228, 270, 270, 273, 273, 290, 290, 296, 296, 324, 324, 334, 334, 351, 351, 360, 360]}}, "density_of_states": {"bin_width_cm-1": 20, "percent_of_modes": [3, 5, 7, 9, 9, 8, 8, 9, 4, 4, 8, 3, 0, 7, 4, 0, 5, 5, 1, 0], "percent_imaginary": 0.2}, "mean_frequency_cm-1": null, "zero_point_energy_meV_per_atom": null, "vibrational_entropy_J_per_K_mol_atoms": null, "isochoric_heat_capacity_J_per_K_mol_atoms": null}, "structure": {"cell": {"a": 6.777, "b": 16.416, "c": 6.412}, "sites": [["K", "4c", 0, 0.1748, 0.25], ["Sc", "4c", 0, 0.433, 0.25], ["Cl", "8d", 0.2037, 0.4538, 0.5737], ["Cl", "8d", 0.2278, 0.3317, 0.1285]], "relaxed_in": "r²SCAN+rVV10", "starting_structure": "a guess, made by putting other elements into another crystal's structure, and relaxing or resizing it with learned potentials"}, "ground_state": {"method": "r²SCAN+rVV10", "program": "our DFT code", "energy_above_hull_meV_per_atom": 15, "magnetic_order": "none"}, "notes_on_the_results": {"notes": ["There are imaginary modes at 2 of the 8 wavevectors that were calculated. The lowest calculated mode is 16i cm⁻¹ at Γ. It has 70% of its kinetic energy on Cl and 26% on K. So the crystal would probably distort at 0 K, unless zero-point motion prevents it. Heat can make such a structure stable, which harmonic phonons can't show.", "The sums over the modes don't count as values, since they need every mode to be real. With every imaginary mode, which is 0.2% of all, taken as a real one of the same size, the sums over the zone give a mean frequency of 161 cm⁻¹, a zero-point energy of 30.0 meV per atom, and at 298 K an entropy of 38.0 and a heat capacity of 23.4 J/(K·mol of atoms). The lowest gap in the spectrum runs from 192 to 202 cm⁻¹."]}, "run_times": {"this_property": ["Our DFT code, r²SCAN+rVV10 single point, 85 runs: from 10 s (24 atoms, 32 k-points) to 98 s (48 atoms, 16 k-points) on 16 vCPUs, summing to 58 min.", "Our DFT code, r²SCAN DFPT permittivity and Born charges with their ground state (24 atoms, 18 k-points, further k-points of its own for the field's response): 41 s on 16 vCPUs (Intel Xeon).", "phonopy, phonon spectrum and thermal properties from given force constants (24 atoms): 4 s on 4 vCPUs (AMD EPYC).", "phonopy, phonon density of states from given force constants (24 atoms): 2 s on 4 vCPUs (AMD EPYC).", "phonopy, phonon dispersion from given force constants (24 atoms): 2 s on 4 vCPUs (AMD EPYC).", "Together these used 16 vCPU-hours."]}}